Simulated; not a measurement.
{"material": "P6₃mc ZnO(10-10) on R-3c Al₂O₃(01-12)", "family": "junctions of semiconductors and insulators", "design": {"substrate": "Al2O3", "film": "ZnO", "fit": 1}, "method": "One abrupt interface between two stoichiometric slabs in vacuum, at 0 K, with the film strained to the substrate. Indices are on the axes of each space group's standard setting. Each crystal was relaxed beforehand in r²SCAN+rVV10 in VASP. The learned potential PET-MAD ranked its faces and endings, and with D3 chose the arrangement, and but for magnetic metals and some other magnets set the film's thinning and inner displacements and each slab's far face, which DFT holds as they are. r²SCAN+rVV10 in our DFT code (PAW, 480 eV, dipole correction) relaxed up to 6 Å on each side of the interface, and the same atoms of each slab alone, for up to three pairs of endings. The values are those of the pair with the highest work of separation less the cost of its two cuts, which is the potential's less what the bare slabs gain in DFT. Band edges are those of the unstrained bulk crystals in HSE06, plus any spin–orbit shift from r²SCAN in VASP, lined up by the atoms' potentials in each slab's middle, and followed to the interface along any field there.", "check_against_measurements": {"summary": "The valence offsets were compared with published measurements on 103 pairs, whatever face was measured, and the conduction offsets on 40, many of them derived from measured gaps. They were 0.91 and 0.93 eV off (root mean square). Half of the valence offsets were within 0.38 eV, but 19 missed by over 1 eV, and the worst by 3.9 eV. Sorted afterwards, those with a face that is said to be made neutral by a partly filled plane, or with a warning of a field, did no better than predicting no change, and those with a gap of over 6 eV were about 1.2 eV off. The work and the dipole are unchecked. About a fifth of the library was added after this comparison: most of its magnets, ordered alloys and semimetals, every crystal of over 24 atoms, and those with Pr, Nd or a noble gas.", "properties": {"valence offset": {"bar": "missed, with a mean error in a change of 0.92 eV, against a bar of 0.35 and 1.76 for predicting no change", "least_change_taken_as_resolved": "0.95 eV"}, "conduction offset": {"bar": "missed, with a mean error in a change of 0.70 eV, against a bar of 0.35 and 1.42 for predicting no change", "least_change_taken_as_resolved": "0.95 eV"}}}, "known_limit": "Our DFT code often warns that a k-mesh, which is shifted off Γ, lacks the crystal's symmetry. For 107 bulk crystals with that warning, the HSE06 gaps were within 0.1 eV of VASP's. Its effect on the slabs is untested.", "warnings": ["Nothing tests how far the two crystals would react in time, or whether this interface could be grown. Other faces, endings or oxygen contents can give very different values."], "substrate": {"formula": "Al2O3", "space_group": "R-3c", "lattice_lengths_A": [4.749, 4.749, 12.952], "face": "(01-12)", "cells_in_the_ending": 1, "outer_planes_before_relaxing": "O₂, Al₂ at 0.4 Å, O₂ at 1.1 Å, Al₂ at 1.8 Å", "on_the_relaxed_bare_face": "each element's outermost atom lies at a depth of 0.0 Å for O and 0.4 Å for Al", "hse06_gap_eV": 8.2, "r2scan_rvv10_gap_without_spin_orbit_coupling_eV": 7.18, "spin_orbit_coupling_included": false, "bare_ionisation_energy_eV": 8.26, "bare_electron_affinity_eV": 0.07}, "film": {"formula": "ZnO", "space_group": "P6_3mc", "lattice_lengths_A": [3.232, 3.232, 5.202], "face": "(10-10)", "cells_in_the_ending": 1, "outer_planes_before_relaxing": "ZnO, ZnO at 0.9 Å, ZnO at 2.8 Å", "on_the_relaxed_bare_face": "each element's outermost atom lies at a depth of 0.0 Å for O and 0.3 Å for Zn", "note": "The lattice lengths are the unstrained crystal's, and the bare levels the strained film's.", "hse06_gap_eV": 2.52, "r2scan_rvv10_gap_without_spin_orbit_coupling_eV": 1.19, "spin_orbit_coupling_included": true, "bare_ionisation_energy_eV": 7.14, "bare_electron_affinity_eV": 4.62}, "fit": "3 cells of ZnO(10-10) on 2 of Al₂O₃(01-12), with [0001] along [01-1-1], in 48.6 Å² and 196 atoms; the film is strained by −1.7% and −2.0% in the plane and +2.2% along its normal", "values": {"valence_offset_eV": 1.48, "conduction_offset_eV": -4.19, "work_of_separation_J_per_m2": 1.39, "shortest_distance_across_A": 1.86, "interface_dipole_eV": 0.36, "alignment": "straddling (type I), with the lower conduction edge in ZnO and the higher valence edge in ZnO"}, "standard_errors": {}, "definitions": {"valence_offset_eV": "The film's valence edge less the substrate's.", "conduction_offset_eV": "The film's conduction edge less the substrate's.", "work_of_separation_J_per_m2": "The energy to part the interface into two relaxed slabs, with the film still strained.", "shortest_distance_across_A": "The shortest distance between an atom of the substrate and one of the film.", "interface_dipole_eV": "How far joining raises the film's levels against the substrate's, from where a common vacuum level puts them."}, "search": ["the learned potential PET-MAD, with D3's dispersion, relaxed 32 placings, and has a work of separation of 1.44 J/m² for this one", "Al₂O₃ ends, before relaxing and in one cell of its face, in O₂, Al₂ at 0.4 Å, O₂ at 1.1 Å, Al₂ at 1.8 Å", "ZnO ends, before relaxing and in one cell of its face, in ZnO, ZnO at 0.9 Å, ZnO at 2.8 Å"], "other_endings": [], "bonding": "shortest distance across 1.86 Å (O–Al, the film's atom first); contacts within 1.17 times their covalent radii and 0.7 Å of both atoms' shortest: O–Al 4.1 per nm² at 1.86–1.91 Å, Zn–O 4.1 per nm² at 1.96–2.09 Å, Zn–Al 2.1 per nm² at 2.69 Å", "structure": {"cell_A": [[0.0, 5.115, 0.0], [-9.498, 0.0, 0.0], [0.0, 0.0, 51.84]], "symbols": "O O Al Al O O Al Al O O O O Al Al O O Al Al O O O O Al Al O O Al Al O O O O Al Al O O Al Al O O O O Al Al O O Al Al O O O O Al Al O O Al Al O O O O Al Al O O Al Al O O O O Al Al O O Al Al O O O O Al Al O O Al Al O O O O Al Al O O Al Al O O Zn O Zn O Zn O Zn O Zn O Zn O Zn O Zn O Zn O Zn O Zn O Zn O Zn O Zn O Zn O Zn O Zn O Zn O Zn O Zn O Zn O Zn O Zn O Zn O Zn O Zn O Zn O Zn O Zn O Zn O Zn O Zn O Zn O Zn O Zn O Zn O Zn O Zn O Zn O Zn O Zn O Zn O Zn O Zn O Zn O Zn O Zn O Zn O", "substrate_atoms": 100, "positions_from_the_learned_potential_A": [[-1.61, 1.02, 6.55], [-0.77, 3.57, 6.55], [-0.13, 0.12, 6.96], [-2.24, 2.68, 6.96], [-3.3, 4.15, 7.47], [-3.82, 1.6, 7.47], [-2.39, 0.47, 8.24], [-4.73, 3.03, 8.24], [-0.73, 4.85, 8.69], [-1.64, 2.29, 8.69], [-4.01, 3.12, 9.97], [-3.11, 0.56, 9.97], [-2.37, 2.35, 10.35], [-0.0, 4.91, 10.35], [-0.92, 1.23, 11.06], [-1.45, 3.79, 11.06], [-4.75, 2.68, 11.77], [-2.37, 0.12, 11.77], [-3.1, 1.91, 12.12], [-4.02, 4.47, 12.12], [-1.65, 0.21, 13.47], [-0.73, 2.76, 13.47], [-0.0, 4.55, 13.83], [-2.37, 2.0, 13.83], [-3.29, 3.44, 14.53], [-3.83, 0.88, 14.53], [-2.37, 4.88, 15.24], [-4.75, 2.32, 15.24], [-0.73, 4.11, 15.6], [-1.65, 1.56, 15.6], [-4.02, 2.41, 16.94], [-3.1, 4.97, 16.94], [-2.37, 1.64, 17.3], [-0.0, 4.2, 17.3], [-0.92, 0.53, 17.98], [-1.45, 3.09, 17.99], [-4.75, 1.97, 18.68], [-2.36, 4.53, 18.72], [-3.11, 1.2, 19.07], [-4.02, 3.76, 19.08], [-1.65, 4.63, 20.4], [-0.74, 2.0, 20.35], [-0.04, 3.89, 20.84], [-2.37, 1.23, 20.79], [-3.27, 2.68, 21.54], [-3.79, 0.18, 21.57], [-2.36, 4.13, 22.43], [-4.8, 1.67, 21.97], [-0.78, 3.28, 22.46], [-1.55, 0.76, 22.63], [-6.36, 1.02, 6.55], [-5.51, 3.57, 6.55], [-4.88, 0.12, 6.96], [-6.99, 2.68, 6.96], [-8.05, 4.15, 7.47], [-8.57, 1.6, 7.47], [-7.14, 0.47, 8.24], [-9.48, 3.03, 8.24], [-5.48, 4.85, 8.69], [-6.39, 2.29, 8.69], [-8.76, 3.12, 9.97], [-7.86, 0.56, 9.97], [-7.12, 2.35, 10.35], [-4.75, 4.91, 10.35], [-5.67, 1.23, 11.06], [-6.2, 3.79, 11.06], [-9.5, 2.68, 11.77], [-7.12, 0.12, 11.77], [-7.85, 1.91, 12.12], [-8.77, 4.47, 12.12], [-6.4, 0.21, 13.47], [-5.48, 2.76, 13.47], [-4.75, 4.55, 13.83], [-7.12, 2.0, 13.83], [-8.04, 3.44, 14.53], [-8.58, 0.88, 14.53], [-7.12, 4.88, 15.24], [-9.5, 2.32, 15.24], [-5.48, 4.11, 15.6], [-6.4, 1.56, 15.6], [-8.77, 2.41, 16.94], [-7.85, 4.97, 16.94], [-7.12, 1.64, 17.3], [-4.75, 4.2, 17.3], [-5.67, 0.53, 17.98], [-6.21, 3.09, 17.98], [-9.5, 1.97, 18.7], [-7.13, 4.52, 18.73], [-7.86, 1.19, 19.09], [-8.77, 3.76, 19.11], [-6.4, 4.6, 20.41], [-5.5, 2.02, 20.32], [-4.73, 3.89, 20.79], [-7.13, 1.25, 20.8], [-8.04, 2.69, 21.59], [-8.55, 0.16, 21.63], [-7.03, 4.13, 22.32], [-0.09, 1.67, 22.02], [-5.43, 3.3, 22.44], [-6.29, 0.81, 22.49], [-3.68, 3.36, 44.95], [-3.68, 1.56, 45.29], [-5.26, 1.0, 44.4], [-5.26, 4.16, 44.25], [-5.26, 3.54, 42.36], [-5.26, 1.59, 42.45], [-3.67, 1.02, 41.46], [-3.68, 4.16, 41.42], [-3.67, 3.55, 39.57], [-3.67, 1.59, 39.57], [-5.26, 1.0, 38.58], [-5.26, 4.15, 38.57], [-5.26, 3.55, 36.71], [-5.26, 1.59, 36.71], [-3.67, 1.0, 35.72], [-3.67, 4.15, 35.71], [-3.67, 3.55, 33.85], [-3.67, 1.59, 33.85], [-5.26, 1.0, 32.86], [-5.26, 4.15, 32.85], [-5.26, 3.55, 30.99], [-5.26, 1.59, 31.0], [-3.67, 1.0, 30.0], [-3.67, 4.15, 29.99], [-3.83, 3.55, 28.13], [-3.78, 1.58, 28.15], [-2.11, 0.97, 27.36], [-2.17, 4.15, 27.36], [-5.24, 3.53, 24.76], [-5.24, 1.59, 25.15], [-3.62, 0.75, 24.66], [-3.35, 4.1, 24.05], [-6.85, 3.36, 44.95], [-6.84, 1.56, 45.29], [-8.42, 1.0, 44.4], [-8.43, 4.16, 44.25], [-8.43, 3.54, 42.36], [-8.42, 1.59, 42.45], [-6.84, 1.02, 41.46], [-6.84, 4.16, 41.42], [-6.84, 3.55, 39.57], [-6.84, 1.59, 39.57], [-8.42, 1.0, 38.58], [-8.42, 4.15, 38.57], [-8.42, 3.55, 36.71], [-8.42, 1.59, 36.71], [-6.84, 1.0, 35.72], [-6.84, 4.15, 35.71], [-6.84, 3.55, 33.85], [-6.84, 1.59, 33.85], [-8.42, 1.0, 32.86], [-8.42, 4.15, 32.85], [-8.42, 3.55, 30.99], [-8.42, 1.59, 31.0], [-6.84, 1.0, 30.0], [-6.84, 4.15, 29.99], [-6.71, 3.56, 28.1], [-6.81, 1.59, 28.11], [-5.29, 0.96, 27.08], [-5.23, 4.12, 26.83], [-8.43, 3.55, 25.39], [-8.46, 1.6, 25.24], [-6.91, 0.99, 24.34], [-7.06, 4.12, 24.17], [-0.52, 3.36, 44.95], [-0.51, 1.56, 45.29], [-2.09, 1.0, 44.4], [-2.1, 4.16, 44.25], [-2.09, 3.54, 42.36], [-2.09, 1.59, 42.45], [-0.51, 1.02, 41.46], [-0.51, 4.16, 41.42], [-0.51, 3.55, 39.57], [-0.51, 1.59, 39.57], [-2.09, 1.0, 38.58], [-2.09, 4.15, 38.57], [-2.09, 3.55, 36.71], [-2.09, 1.59, 36.71], [-0.51, 1.0, 35.72], [-0.51, 4.15, 35.71], [-0.51, 3.55, 33.85], [-0.51, 1.59, 33.85], [-2.09, 1.0, 32.86], [-2.09, 4.15, 32.85], [-2.09, 3.55, 30.99], [-2.09, 1.59, 31.0], [-0.51, 1.0, 30.0], [-0.51, 4.15, 29.99], [-0.47, 3.57, 28.14], [-0.47, 1.61, 28.15], [-8.42, 0.98, 27.14], [-8.33, 4.15, 27.26], [-2.14, 3.52, 25.52], [-2.2, 1.61, 25.52], [-0.67, 0.95, 24.54], [-0.56, 4.28, 24.97]], "relaxed_positions_A": [[-1.61, 1.02, 6.55], [-0.77, 3.57, 6.55], [-0.13, 0.12, 6.96], [-2.24, 2.68, 6.96], [-3.3, 4.15, 7.47], [-3.82, 1.6, 7.47], [-2.39, 0.47, 8.24], [-4.73, 3.03, 8.24], [-0.73, 4.85, 8.69], [-1.64, 2.29, 8.69], [-4.01, 3.12, 9.97], [-3.11, 0.56, 9.97], [-2.37, 2.35, 10.35], [-0.0, 4.91, 10.35], [-0.92, 1.23, 11.06], [-1.45, 3.79, 11.06], [-4.75, 2.68, 11.77], [-2.37, 0.12, 11.77], [-3.1, 1.91, 12.12], [-4.02, 4.47, 12.12], [-1.65, 0.21, 13.47], [-0.73, 2.76, 13.47], [0.0, 4.55, 13.83], [-2.37, 2.0, 13.83], [-3.29, 3.44, 14.53], [-3.83, 0.88, 14.53], [-2.37, 4.88, 15.24], [-4.75, 2.32, 15.24], [-0.73, 4.11, 15.6], [-1.65, 1.56, 15.6], [-4.02, 2.41, 16.94], [-3.1, 4.97, 16.94], [-2.37, 1.64, 17.3], [0.0, 4.2, 17.3], [-0.92, 0.53, 17.99], [-1.45, 3.09, 18.0], [-4.75, 1.97, 18.68], [-2.36, 4.53, 18.72], [-3.11, 1.2, 19.08], [-4.01, 3.76, 19.09], [-1.65, 4.63, 20.41], [-0.74, 2.0, 20.36], [-0.03, 3.88, 20.84], [-2.37, 1.23, 20.79], [-3.27, 2.68, 21.54], [-3.79, 0.18, 21.57], [-2.36, 4.13, 22.43], [-4.8, 1.67, 21.97], [-0.77, 3.28, 22.47], [-1.54, 0.76, 22.65], [-6.36, 1.02, 6.55], [-5.51, 3.57, 6.55], [-4.88, 0.12, 6.96], [-6.99, 2.68, 6.96], [-8.05, 4.15, 7.47], [-8.57, 1.6, 7.47], [-7.14, 0.47, 8.24], [-9.48, 3.03, 8.24], [-5.48, 4.85, 8.69], [-6.39, 2.29, 8.69], [-8.76, 3.12, 9.97], [-7.86, 0.56, 9.97], [-7.12, 2.35, 10.35], [-4.75, 4.91, 10.35], [-5.67, 1.23, 11.06], [-6.2, 3.79, 11.06], [-9.5, 2.68, 11.77], [-7.12, 0.12, 11.77], [-7.85, 1.91, 12.12], [-8.77, 4.47, 12.12], [-6.4, 0.21, 13.47], [-5.48, 2.76, 13.47], [-4.75, 4.55, 13.83], [-7.12, 2.0, 13.83], [-8.04, 3.44, 14.53], [-8.58, 0.88, 14.53], [-7.12, 4.88, 15.24], [-9.5, 2.32, 15.24], [-5.48, 4.11, 15.6], [-6.4, 1.56, 15.6], [-8.77, 2.41, 16.94], [-7.85, 4.97, 16.94], [-7.12, 1.64, 17.3], [-4.75, 4.2, 17.3], [-5.67, 0.52, 17.99], [-6.21, 3.09, 17.99], [-9.5, 1.97, 18.7], [-7.13, 4.52, 18.72], [-7.86, 1.19, 19.09], [-8.77, 3.76, 19.11], [-6.4, 4.59, 20.41], [-5.49, 2.02, 20.33], [-4.73, 3.88, 20.79], [-7.13, 1.24, 20.8], [-8.03, 2.69, 21.59], [-8.55, 0.16, 21.63], [-7.03, 4.13, 22.31], [-0.08, 1.67, 22.03], [-5.43, 3.3, 22.45], [-6.29, 0.81, 22.49], [-3.69, 3.35, 44.96], [-3.68, 1.55, 45.3], [-5.26, 0.98, 44.41], [-5.27, 4.15, 44.26], [-5.26, 3.53, 42.37], [-5.26, 1.58, 42.46], [-3.68, 1.0, 41.47], [-3.68, 4.15, 41.43], [-3.68, 3.54, 39.57], [-3.68, 1.57, 39.58], [-5.26, 0.98, 38.59], [-5.26, 4.13, 38.58], [-5.26, 3.54, 36.71], [-5.26, 1.57, 36.72], [-3.68, 0.98, 35.73], [-3.68, 4.13, 35.72], [-3.68, 3.54, 33.86], [-3.68, 1.57, 33.86], [-5.26, 0.98, 32.87], [-5.26, 4.13, 32.86], [-5.26, 3.54, 31.0], [-5.26, 1.57, 31.0], [-3.68, 0.98, 30.01], [-3.68, 4.13, 30.0], [-3.84, 3.53, 28.14], [-3.79, 1.57, 28.16], [-2.11, 0.96, 27.38], [-2.18, 4.14, 27.39], [-5.24, 3.52, 24.73], [-5.24, 1.59, 25.15], [-3.62, 0.75, 24.66], [-3.35, 4.1, 24.06], [-6.85, 3.35, 44.96], [-6.85, 1.55, 45.3], [-8.43, 0.98, 44.41], [-8.44, 4.15, 44.26], [-8.43, 3.53, 42.37], [-8.43, 1.58, 42.46], [-6.85, 1.0, 41.47], [-6.85, 4.15, 41.43], [-6.84, 3.54, 39.57], [-6.84, 1.57, 39.58], [-8.43, 0.98, 38.59], [-8.43, 4.13, 38.58], [-8.43, 3.54, 36.71], [-8.43, 1.57, 36.72], [-6.84, 0.98, 35.73], [-6.84, 4.13, 35.72], [-6.84, 3.54, 33.86], [-6.84, 1.57, 33.86], [-8.43, 0.98, 32.87], [-8.43, 4.13, 32.86], [-8.43, 3.54, 31.0], [-8.43, 1.57, 31.0], [-6.84, 0.98, 30.01], [-6.84, 4.13, 30.0], [-6.71, 3.54, 28.11], [-6.82, 1.57, 28.12], [-5.29, 0.95, 27.08], [-5.24, 4.11, 26.83], [-8.43, 3.55, 25.4], [-8.47, 1.6, 25.25], [-6.92, 0.99, 24.34], [-7.07, 4.12, 24.17], [-0.52, 3.35, 44.96], [-0.52, 1.55, 45.3], [-2.1, 0.98, 44.41], [-2.1, 4.15, 44.26], [-2.1, 3.53, 42.37], [-2.1, 1.58, 42.46], [-0.51, 1.0, 41.47], [-0.51, 4.15, 41.43], [-0.51, 3.54, 39.57], [-0.51, 1.57, 39.58], [-2.1, 0.98, 38.59], [-2.1, 4.13, 38.58], [-2.1, 3.54, 36.71], [-2.1, 1.57, 36.72], [-0.51, 0.98, 35.73], [-0.51, 4.13, 35.72], [-0.51, 3.54, 33.86], [-0.51, 1.57, 33.86], [-2.1, 0.98, 32.87], [-2.1, 4.13, 32.86], [-2.1, 3.54, 31.0], [-2.1, 1.57, 31.0], [-0.51, 0.98, 30.01], [-0.51, 4.13, 30.0], [-0.48, 3.57, 28.14], [-0.47, 1.6, 28.16], [-8.42, 0.97, 27.15], [-8.33, 4.14, 27.28], [-2.16, 3.52, 25.55], [-2.22, 1.61, 25.54], [-0.69, 0.95, 24.55], [-0.57, 4.29, 25.02]], "largest_force_eV_per_A": 0.016}, "run_times": ["structure search with the learned potential PET-MAD and D3 (196 atoms): 427 s on 16 vCPUs (AMD EPYC).", "r²SCAN+rVV10 potentials and edges of a bulk crystal in our DFT code, 2 runs (4 to 10 atoms): 4 to 8 s each on 16 vCPUs (AMD EPYC).", "HSE06 band edges of a bulk crystal in our DFT code, 2 runs (4 to 10 atoms): 13 to 20 s each on 16 vCPUs (Intel Xeon).", "r²SCAN+rVV10 relaxation of a slab in our DFT code, 3 runs (96 to 196 atoms): 45 to 375 s each on 16 vCPUs (AMD EPYC).", "r²SCAN+rVV10 single point of a slab in our DFT code, 3 runs (96 to 196 atoms): 25 to 97 s each on 16 vCPUs (AMD EPYC)."]}